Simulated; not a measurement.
{"series": "Adsorption of compounds of Hf on bare bixbyite Y₂O₃(111)", "what_changes": "the ligands", "about": "These values are gathered from the members' own records, and the series may have further members that aren't given here. A pair of members is compared in the methods that have both. The methods disagree on it if two put it in opposite orders, each by more than any stated margin, and it's otherwise too close to tell if one is within that margin. Signs are counted likewise. A percentage is null where the mean size is within the margin. Agreement between methods doesn't show that they're right.", "quantities": [{"quantity": "adsorption energy, in eV", "methods_and_checks": ["Plane-wave PAW DFT, with one adsorbate in a periodic slab's cell. A learned potential proposed the poses, r²SCAN+rVV10 relaxed the best, and the other functionals took its lowest structure, which they relaxed again on metals and left as it was elsewhere, so another form may be lower in them. Each value is for the lowest structure found in which the adsorbate stays whole, counted from the clean slab and the free adsorbate, and is negative for binding. A member that reacted in every start, or in effect in its lowest structure, is missing. Reactions weren't searched for and no barrier was calculated, so a member with no remark on a lower product may be only metastable too. Members can also differ in their cell, as each one's coverage shows, and unlike surfaces in their slab's thickness and in how fully they're ended."], "members": [{"member": "HfCl4", "note": "0.5 per nm²; Hf bonded to the surface's O at 1.88 Å; the search also met a lower product of a reaction, at -5.44 eV in r²SCAN+rVV10; its class is unchecked against measurements", "r²SCAN+rVV10": -3.87, "rev-vdW-DF2": -3.41, "RPBE-D3": -3.24, "HSE06-D3": -4.14, "ωB97M-V": -4.02}, {"member": "HfCp(NMe2)3", "note": "0.5 per nm²; Hf bonded to the surface's O at 2.03 Å; its class is unchecked against measurements", "r²SCAN+rVV10": -2.87, "rev-vdW-DF2": -2.35, "RPBE-D3": -2.33, "HSE06-D3": -3.18, "ωB97M-V": -3.14}, {"member": "Hf(NEtMe)4", "note": "0.5 per nm²; Hf bonded to the surface's O at 2.12 Å; its class is unchecked against measurements", "r²SCAN+rVV10": -3.28, "rev-vdW-DF2": -2.72, "RPBE-D3": -2.74, "HSE06-D3": -3.6, "ωB97M-V": -3.52}], "agreement": {"margin": 0.05, "all methods": {"on_each_member's_sign": {"agree": 3, "disagree": 0}, "on_each_pair's_order": {"agree": 3, "disagree": 0}}, "rev-vdW-DF2 against r²SCAN+rVV10": {"on_each_member's_sign": {"agree": 3, "disagree": 0}, "on_each_pair's_order": {"agree": 3, "disagree": 0}, "mean_difference": 0.513, "mean_absolute_difference_as_percent_of_the_mean_size": 15.4, "mean_absolute_difference_in_changes_between_members_as_percent_of_their_mean_size": 10.0}, "RPBE-D3 against r²SCAN+rVV10": {"on_each_member's_sign": {"agree": 3, "disagree": 0}, "on_each_pair's_order": {"agree": 3, "disagree": 0}, "mean_difference": 0.57, "mean_absolute_difference_as_percent_of_the_mean_size": 17.1, "mean_absolute_difference_in_changes_between_members_as_percent_of_their_mean_size": 9.0}, "HSE06-D3 against r²SCAN+rVV10": {"on_each_member's_sign": {"agree": 3, "disagree": 0}, "on_each_pair's_order": {"agree": 3, "disagree": 0}, "mean_difference": -0.3, "mean_absolute_difference_as_percent_of_the_mean_size": 9.0, "mean_absolute_difference_in_changes_between_members_as_percent_of_their_mean_size": 5.0}, "ωB97M-V against r²SCAN+rVV10": {"on_each_member's_sign": {"agree": 3, "disagree": 0}, "on_each_pair's_order": {"agree": 3, "disagree": 0}, "mean_difference": -0.22, "mean_absolute_difference_as_percent_of_the_mean_size": 6.6, "mean_absolute_difference_in_changes_between_members_as_percent_of_their_mean_size": 12.0}}}]}